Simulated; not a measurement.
{"formula": "Sr3Ru(CN)3", "space_group": "P6_3/m", "property": "electron–phonon coupling and superconductivity", "method": {"name": "An attempt at harmonic phonons and their coupling to the electrons by linear response in r²SCAN, without spin–orbit coupling", "program": "dft", "known_error": "In our tests, several metals that have been made had an imaginary phonon in PBEsol, and of the 48 that didn't, three had one in r²SCAN."}, "notes": ["The run wasn't on the structure given, but on the one to which it relaxes again in r²SCAN without moments.", "The remaining notes are on the crystal's structure and ground state.", "Without a U, r²SCAN can turn an insulating salt or complex with moments into a metal.", "r²SCAN can give a metal moments that are too large, or that the real one lacks, and can choose the wrong order."], "caution": "The crystal's structure or ground state is in some doubt; see the notes after the results.", "values": {"electron_phonon_coupling_lambda": null, "superconducting_temperature_K": null}, "structure": {"cell": {"a": 8.905, "c": 5.43}, "sites": [["Sr", "6h", 0.3666, 0.0682, 0.25], ["Ru", "2c", "1/3", "2/3", 0.25], ["C", "6h", 0.1415, 0.7038, 0.25], ["N", "6h", 0.0266, 0.7426, 0.25]], "relaxed_in": "r²SCAN", "starting_structure": "a guess, made by putting other elements into another crystal's structure, and relaxing or resizing it with learned potentials"}, "ground_state": {"method": "r²SCAN", "program": "dft", "energy_above_hull_meV_per_atom": 0, "magnetic_order": "ferromagnetic", "kind_of_order_is_decided_in_this_method": false}, "notes_on_the_results": {"notes": ["No value is given. The ground state has moments, which a run in PBEsol didn't keep, and this calculation is of the crystal without them.", "Its phonons are real at the calculated wavevectors but come out imaginary between them, as they do in a crystal that is nearly unstable, or on a mesh that is too coarse. One such is 0.8i meV, which may be a real instability or the interpolation's fault. No larger mesh was tried, by our limits on a calculation's memory and time.", "The remaining notes are on the crystal's structure and ground state.", "The magnetic order is undecided, since a rougher run with opposed spins, which are slight within the atomic spheres, ended near or below parallel spins and wasn't followed up."]}, "run_times": {"this_property": ["r²SCAN single point (20 atoms, 45 k-points): 15 s on 4 vCPUs (Intel Xeon).", "r²SCAN single point (20 atoms, 324 k-points): 14 s on 16 vCPUs (Intel Xeon).", "r²SCAN relaxation (20 atoms, 175 k-points, 7 steps): 16 s on 16 vCPUs (Intel Xeon).", "r²SCAN DFPT electron–phonon coupling with its ground state, Boltzmann resistivity and Eliashberg equations, completed despite an imaginary phonon (20 atoms, 96 k-points, 12-point q-mesh, 2,592-point fine k- and q-mesh): 29 min on 60 vCPUs (Intel Xeon).", "Together these used 30 vCPU-hours."]}}